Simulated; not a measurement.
{"formula": "MgMn4Pd15", "space_group": "P4/mmm", "property": "Bader charges", "method": {"name": "r²SCAN, with Bader's analysis of the density", "program": "our DFT code", "known_error": "In our tests on over 100 crystals, our DFT code's and VASP's mean charges of an element differed by 0.01 e in the median, and by about 0.3 e at most, in perchlorates, where our DFT code's match a calculation with all the electrons."}, "notes": ["Sites are numbered by element in the order of the structure's list, and are given only where an element's atoms differ by 0.05 e or more.", "A Bader charge is not an oxidation state: in a salt it's usually smaller, and in an alloy it also counts how the atoms share the space.", "Our own script averages the atoms' charges, and gives any maximum of the density on a bond between two like atoms of a non-metal or metalloid to those atoms.", "Electrons between the atoms, as in an electride, count as an atom's unless the density has a maximum there.", "The remaining notes are on the crystal's structure and ground state.", "r²SCAN can give a metal moments that are too large, or that the real one lacks, and can choose the wrong order."], "values": {"mean_charges_e": {"Mg": 1.62, "Mn": 0.98, "Pd": -0.37}, "charges_of_unlike_sites_e": {"Pd1": -0.57, "Pd2": -0.33, "Pd3": -0.32, "Pd4": -0.32, "Pd5": -0.43, "Pd6": -0.32}, "mean_basin_volumes_Å3": {"Mg": 5.4, "Mn": 10.8, "Pd": 16.6}}, "structure": {"cell": {"a": 3.905, "c": 19.561}, "sites": [["Mg", "1a", 0, 0, 0], ["Mn", "2g", 0, 0, 0.2009], ["Mn", "2g", 0, 0, 0.4004], ["Pd", "1c", 0.5, 0.5, 0], ["Pd", "2e", 0, 0.5, 0.5], ["Pd", "2h", 0.5, 0.5, 0.2013], ["Pd", "2h", 0.5, 0.5, 0.4004], ["Pd", "4i", 0, 0.5, 0.1018], ["Pd", "4i", 0, 0.5, 0.3008]], "relaxed_in": "r²SCAN", "starting_structure": "a guess, made by putting other elements into another crystal's structure, and relaxing or resizing it with learned potentials"}, "ground_state": {"method": "r²SCAN", "program": "our DFT code", "energy_above_hull_meV_per_atom": 2, "magnetic_order": "antiferromagnetic"}, "run_times": {"this_property": ["Our DFT code, r²SCAN single point with Bader charges (20 atoms, 864 k-points, spin-polarised): 5.4 min on 16 vCPUs (Intel Xeon)."]}}